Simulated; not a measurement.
{"material": "Fm-3m Rb₂S(111) on R-3m YOF(0001)", "family": "junctions of semiconductors and insulators", "design": {"substrate": "YOF", "film": "Rb2S", "fit": 1}, "method": "One abrupt interface between two stoichiometric slabs in vacuum, at 0 K, with the film strained to the substrate. Indices are on the axes of each space group's standard setting. Each crystal was relaxed beforehand in r²SCAN+rVV10 in VASP. The learned potential PET-MAD ranked its faces and endings, and with D3 chose the arrangement, and but for magnetic metals and some other magnets set the film's thinning and inner displacements and each slab's far face, which DFT holds as they are. r²SCAN+rVV10 in our DFT code (PAW, 480 eV, dipole correction) relaxed up to 6 Å on each side of the interface, and the same atoms of each slab alone, for up to three pairs of endings. The values are those of the pair with the highest work of separation less the cost of its two cuts, which is the potential's less what the bare slabs gain in DFT. Band edges are those of the unstrained bulk crystals in HSE06, plus any spin–orbit shift from r²SCAN in VASP, lined up by the atoms' potentials in each slab's middle, and followed to the interface along any field there.", "check_against_measurements": {"summary": "The valence offsets were compared with published measurements on 103 pairs, whatever face was measured, and the conduction offsets on 40, many of them derived from measured gaps. They were 0.91 and 0.93 eV off (root mean square). Half of the valence offsets were within 0.38 eV, but 19 missed by over 1 eV, and the worst by 3.9 eV. Sorted afterwards, those with a face that is said to be made neutral by a partly filled plane, or with a warning of a field, did no better than predicting no change, and those with a gap of over 6 eV were about 1.2 eV off. The work and the dipole are unchecked. About a fifth of the library was added after this comparison: most of its magnets, ordered alloys and semimetals, every crystal of over 24 atoms, and those with Pr, Nd or a noble gas.", "properties": {"valence offset": {"bar": "missed, with a mean error in a change of 0.92 eV, against a bar of 0.35 and 1.76 for predicting no change", "least_change_taken_as_resolved": "0.95 eV"}, "conduction offset": {"bar": "missed, with a mean error in a change of 0.70 eV, against a bar of 0.35 and 1.42 for predicting no change", "least_change_taken_as_resolved": "0.95 eV"}}}, "known_limit": "Our DFT code often warns that a k-mesh, which is shifted off Γ, lacks the crystal's symmetry. For 107 bulk crystals with that warning, the HSE06 gaps were within 0.1 eV of VASP's. Its effect on the slabs is untested.", "warnings": ["Nothing tests how far the two crystals would react in time, or whether this interface could be grown. Other faces, endings or oxygen contents can give very different values."], "substrate": {"formula": "YOF", "space_group": "R-3m", "lattice_lengths_A": [3.786, 3.786, 18.832], "face": "(0001)", "cells_in_the_ending": 1, "outer_planes_before_relaxing": "F, Y at 1.0 Å, O at 1.6 Å", "on_the_relaxed_bare_face": "each element's outermost atom lies at a depth of 0.0 Å for F, 1.1 Å for Y and 1.6 Å for O", "hse06_gap_eV": 6.66, "r2scan_rvv10_gap_without_spin_orbit_coupling_eV": 5.47, "spin_orbit_coupling_included": true, "bare_ionisation_energy_eV": 7.53, "bare_electron_affinity_eV": 0.87}, "film": {"formula": "Rb2S", "space_group": "Fm-3m", "lattice_lengths_A": [7.717, 7.717, 7.717], "face": "(111)", "cells_in_the_ending": 1, "outer_planes_before_relaxing": "Rb, S at 1.1 Å, Rb at 2.2 Å", "on_the_relaxed_bare_face": "each element's outermost atom lies at a depth of 0.0 Å for Rb and 1.0 Å for S", "note": "The lattice lengths are the unstrained crystal's, and the bare levels the strained film's.", "hse06_gap_eV": 2.96, "r2scan_rvv10_gap_without_spin_orbit_coupling_eV": 2.27, "spin_orbit_coupling_included": true, "bare_ionisation_energy_eV": 3.69, "bare_electron_affinity_eV": 0.73}, "fit": "4 cells of Rb₂S(111) on 9 of YOF(0001), with [01-1] along [1-210], in 111.7 Å² and 222 atoms; the film is strained by +4.1% and +4.1% in the plane and −3.4% along its normal", "values": {"valence_offset_eV": 3.31, "conduction_offset_eV": -0.39, "work_of_separation_J_per_m2": 0.21, "shortest_distance_across_A": 2.73, "interface_dipole_eV": -0.53, "alignment": "straddling (type I), with the lower conduction edge in Rb₂S and the higher valence edge in Rb₂S"}, "standard_errors": {}, "definitions": {"valence_offset_eV": "The film's valence edge less the substrate's.", "conduction_offset_eV": "The film's conduction edge less the substrate's.", "work_of_separation_J_per_m2": "The energy to part the interface into two relaxed slabs, with the film still strained.", "shortest_distance_across_A": "The shortest distance between an atom of the substrate and one of the film.", "interface_dipole_eV": "How far joining raises the film's levels against the substrate's, from where a common vacuum level puts them."}, "search": ["the learned potential PET-MAD, with D3's dispersion, relaxed 32 placings, and has a work of separation of 0.41 J/m² for this one", "YOF ends, before relaxing and in one cell of its face, in F, Y at 1.0 Å, O at 1.6 Å", "Rb₂S ends, before relaxing and in one cell of its face, in Rb, S at 1.1 Å, Rb at 2.2 Å"], "other_endings": [], "bonding": "shortest distance across 2.73 Å (Rb–F, the film's atom first); contacts within 1.17 times their covalent radii and 0.7 Å of both atoms' shortest: Rb–F 6.3 per nm² at 2.73–3.07 Å, Rb–Y 0.9 per nm² at 3.73 Å", "structure": {"cell_A": [[11.358, 0.0, 0.0], [-5.679, 9.836, 0.0], [0.0, 0.0, 53.76]], "symbols": "F Y O O Y F F Y O O Y F F Y O O Y F F Y O O Y F F Y O O Y F F Y O O Y F F Y O O Y F F Y O O Y F F Y O O Y F F Y O O Y F F Y O O Y F F Y O O Y F F Y O O Y F F Y O O Y F F Y O O Y F F Y O O Y F F Y O O Y F F Y O O Y F F Y O O Y F F Y O O Y F F Y O O Y F F Y O O Y F F Y O O Y F F Y O O Y F F Y O O Y F F Y O O Y F F Y O O Y F Rb S Rb Rb S Rb Rb S Rb Rb S Rb Rb S Rb Rb S Rb Rb S Rb Rb S Rb Rb S Rb Rb S Rb Rb S Rb Rb S Rb Rb S Rb Rb S Rb Rb S Rb Rb S Rb Rb S Rb Rb S Rb Rb S Rb Rb S Rb", "substrate_atoms": 162, "positions_from_the_learned_potential_A": [[1.9, 1.1, 7.17], [0.0, 2.19, 8.24], [0.0, 0.0, 8.81], [0.0, 2.19, 10.49], [9.46, 3.28, 11.05], [1.89, 1.09, 12.11], [1.89, 3.28, 13.47], [1.89, 1.09, 14.52], [0.0, 2.19, 15.07], [1.89, 1.09, 16.79], [0.0, 2.19, 17.34], [0.0, 0.0, 18.39], [0.01, 2.19, 19.79], [-1.89, 3.29, 20.81], [1.9, 1.1, 21.4], [1.89, 3.28, 23.12], [1.88, 1.08, 23.63], [-0.05, 2.13, 24.77], [0.0, 4.38, 7.17], [-1.89, 5.46, 8.24], [-1.89, 3.28, 8.81], [-1.89, 5.47, 10.49], [7.57, 6.56, 11.05], [0.0, 4.37, 12.11], [-0.0, 6.56, 13.47], [0.0, 4.37, 14.52], [-1.89, 5.46, 15.07], [-0.0, 4.37, 16.79], [-1.89, 5.46, 17.34], [-1.89, 3.28, 18.39], [-1.89, 5.47, 19.8], [-3.78, 6.55, 20.81], [0.0, 4.37, 21.4], [-0.01, 6.55, 23.09], [0.0, 4.38, 23.66], [-1.9, 5.47, 24.8], [-1.89, 7.65, 7.17], [-3.79, 8.74, 8.24], [-3.78, 6.56, 8.81], [-3.79, 8.74, 10.49], [11.36, 0.0, 11.05], [-1.89, 7.65, 12.11], [-1.89, 9.84, 13.47], [-1.89, 7.65, 14.52], [-3.79, 8.74, 15.07], [-1.89, 7.65, 16.79], [-3.79, 8.74, 17.34], [-3.79, 6.56, 18.39], [-3.78, 8.75, 19.79], [0.01, 0.01, 20.78], [-1.9, 7.65, 21.4], [-1.89, 9.83, 23.12], [-1.9, 7.65, 23.66], [-3.86, 8.72, 24.77], [5.68, 1.1, 7.17], [3.79, 2.19, 8.24], [3.79, 0.0, 8.81], [3.79, 2.19, 10.49], [1.89, 3.28, 11.05], [5.68, 1.09, 12.11], [5.68, 3.28, 13.47], [5.68, 1.09, 14.52], [3.79, 2.19, 15.07], [5.68, 1.09, 16.79], [3.79, 2.19, 17.34], [3.79, 0.0, 18.39], [3.79, 2.19, 19.79], [1.89, 3.28, 20.81], [5.67, 1.1, 21.39], [5.68, 3.28, 23.12], [5.69, 1.08, 23.62], [3.79, 2.19, 24.77], [3.79, 4.38, 7.17], [1.89, 5.46, 8.24], [1.89, 3.28, 8.81], [1.89, 5.47, 10.49], [-0.0, 6.56, 11.05], [3.79, 4.37, 12.11], [3.79, 6.56, 13.47], [3.79, 4.37, 14.52], [1.89, 5.46, 15.07], [3.79, 4.37, 16.79], [1.89, 5.46, 17.34], [1.89, 3.28, 18.39], [1.89, 5.46, 19.79], [-0.01, 6.55, 20.81], [3.79, 4.36, 21.39], [3.78, 6.55, 23.03], [3.78, 4.39, 23.62], [1.91, 5.55, 24.76], [1.9, 7.65, 7.17], [0.0, 8.74, 8.24], [0.0, 6.56, 8.81], [0.0, 8.74, 10.49], [3.79, 0.0, 11.05], [1.89, 7.65, 12.11], [1.89, 9.84, 13.47], [1.89, 7.65, 14.52], [0.0, 8.74, 15.07], [1.89, 7.65, 16.79], [0.0, 8.74, 17.34], [0.0, 6.56, 18.39], [-0.01, 8.75, 19.79], [-1.9, 9.83, 20.81], [1.89, 7.65, 21.35], [7.56, 0.01, 23.03], [1.91, 7.66, 23.56], [0.08, 8.73, 24.76], [9.47, 1.1, 7.17], [7.57, 2.19, 8.24], [7.57, 0.0, 8.81], [7.57, 2.19, 10.49], [5.68, 3.28, 11.05], [9.47, 1.09, 12.11], [9.47, 3.28, 13.47], [9.47, 1.09, 14.52], [7.57, 2.19, 15.07], [9.47, 1.09, 16.79], [7.57, 2.19, 17.34], [7.57, 0.0, 18.39], [7.56, 2.19, 19.79], [5.68, 3.28, 20.81], [9.47, 1.1, 21.36], [-1.89, 3.29, 23.1], [9.46, 1.07, 23.57], [7.63, 2.13, 24.77], [7.57, 4.38, 7.17], [5.68, 5.46, 8.24], [5.68, 3.28, 8.81], [5.68, 5.47, 10.49], [3.79, 6.56, 11.05], [7.57, 4.37, 12.11], [7.57, 6.56, 13.47], [7.57, 4.37, 14.52], [5.68, 5.46, 15.07], [7.57, 4.37, 16.79], [5.68, 5.46, 17.34], [5.68, 3.28, 18.39], [5.68, 5.46, 19.79], [3.79, 6.55, 20.77], [7.57, 4.37, 21.4], [7.58, 6.55, 23.1], [7.57, 4.37, 23.66], [5.65, 5.55, 24.77], [5.68, 7.65, 7.17], [3.79, 8.74, 8.24], [3.79, 6.56, 8.81], [3.79, 8.74, 10.49], [7.57, 0.0, 11.05], [5.68, 7.65, 12.11], [5.68, 9.84, 13.47], [5.68, 7.65, 14.52], [3.79, 8.74, 15.07], [5.68, 7.65, 16.79], [3.79, 8.74, 17.34], [3.79, 6.56, 18.39], [3.79, 8.75, 19.78], [7.56, 0.01, 20.78], [5.68, 7.65, 21.35], [0.01, 0.01, 23.04], [5.66, 7.66, 23.56], [3.78, 8.74, 24.63], [3.86, 2.24, 46.59], [3.85, 5.52, 45.55], [1.02, 3.88, 44.5], [3.86, 5.52, 42.23], [1.02, 3.88, 41.21], [3.86, 2.24, 40.19], [1.02, 3.88, 37.93], [3.86, 2.24, 36.91], [3.86, 5.52, 35.89], [3.86, 2.24, 33.63], [3.86, 5.52, 32.61], [1.02, 3.87, 31.53], [3.84, 5.57, 29.2], [0.95, 3.88, 28.32], [3.83, 2.22, 27.48], [6.7, 7.15, 46.59], [1.01, 0.6, 45.55], [3.86, 8.8, 44.5], [1.02, 0.6, 42.23], [3.86, 8.8, 41.21], [6.7, 7.16, 40.19], [3.86, 8.8, 37.93], [6.7, 7.16, 36.91], [1.02, 0.6, 35.89], [6.7, 7.16, 33.63], [1.02, 0.6, 32.61], [3.87, 8.8, 31.58], [0.95, 0.55, 29.19], [3.85, 8.78, 28.39], [6.75, 7.09, 27.14], [9.53, 2.24, 46.59], [-1.83, 5.52, 45.55], [6.7, 3.88, 44.5], [-1.82, 5.52, 42.23], [6.7, 3.88, 41.21], [9.54, 2.24, 40.19], [6.7, 3.88, 37.93], [9.54, 2.24, 36.91], [-1.82, 5.52, 35.89], [9.54, 2.24, 33.63], [-1.82, 5.52, 32.61], [6.69, 3.88, 31.54], [-1.83, 5.51, 29.25], [6.72, 3.89, 28.33], [9.51, 2.3, 27.14], [1.02, 7.15, 46.59], [6.69, 0.6, 45.55], [-1.82, 8.8, 44.5], [6.7, 0.6, 42.23], [-1.82, 8.8, 41.21], [1.02, 7.16, 40.19], [-1.82, 8.8, 37.93], [1.02, 7.16, 36.91], [6.7, 0.6, 35.89], [1.02, 7.16, 33.63], [6.7, 0.6, 32.61], [-1.81, 8.8, 31.54], [6.75, 0.56, 29.19], [-1.84, 8.74, 28.33], [0.95, 7.12, 27.17]], "relaxed_positions_A": [[1.9, 1.1, 7.17], [0.0, 2.19, 8.24], [0.0, 0.0, 8.81], [0.0, 2.19, 10.49], [9.46, 3.28, 11.05], [1.89, 1.09, 12.11], [1.89, 3.28, 13.47], [1.89, 1.09, 14.52], [0.0, 2.19, 15.07], [1.89, 1.09, 16.79], [0.0, 2.19, 17.34], [0.0, 0.0, 18.39], [0.01, 2.19, 19.76], [-1.89, 3.3, 20.82], [1.91, 1.1, 21.38], [1.89, 3.28, 23.1], [1.88, 1.09, 23.63], [-0.07, 2.12, 24.68], [0.0, 4.38, 7.17], [-1.89, 5.46, 8.24], [-1.89, 3.28, 8.81], [-1.89, 5.47, 10.49], [7.57, 6.56, 11.05], [0.0, 4.37, 12.11], [0.0, 6.56, 13.47], [0.0, 4.37, 14.52], [-1.89, 5.46, 15.07], [0.0, 4.37, 16.79], [-1.89, 5.46, 17.34], [-1.89, 3.28, 18.39], [-1.89, 5.47, 19.77], [-3.77, 6.55, 20.82], [0.0, 4.37, 21.39], [-0.01, 6.55, 23.07], [0.0, 4.37, 23.67], [-1.89, 5.47, 24.75], [-1.89, 7.65, 7.17], [-3.79, 8.74, 8.24], [-3.78, 6.56, 8.81], [-3.79, 8.74, 10.49], [11.36, 0.0, 11.05], [-1.89, 7.65, 12.11], [-1.89, 9.84, 13.47], [-1.89, 7.65, 14.52], [-3.79, 8.74, 15.07], [-1.89, 7.65, 16.79], [-3.79, 8.74, 17.34], [-3.79, 6.56, 18.39], [-3.77, 8.75, 19.76], [0.01, 0.01, 20.77], [-1.89, 7.66, 21.39], [-1.89, 9.83, 23.1], [-1.89, 7.65, 23.67], [-3.88, 8.72, 24.68], [5.68, 1.1, 7.17], [3.79, 2.19, 8.24], [3.79, 0.0, 8.81], [3.79, 2.19, 10.49], [1.89, 3.28, 11.05], [5.68, 1.09, 12.11], [5.68, 3.28, 13.47], [5.68, 1.09, 14.52], [3.79, 2.19, 15.07], [5.68, 1.09, 16.79], [3.79, 2.19, 17.34], [3.79, 0.0, 18.39], [3.79, 2.19, 19.75], [1.89, 3.28, 20.82], [5.66, 1.1, 21.38], [5.69, 3.28, 23.1], [5.7, 1.08, 23.63], [3.79, 2.19, 24.71], [3.79, 4.38, 7.17], [1.89, 5.46, 8.24], [1.89, 3.28, 8.81], [1.89, 5.47, 10.49], [-0.0, 6.56, 11.05], [3.79, 4.37, 12.11], [3.79, 6.56, 13.47], [3.79, 4.37, 14.52], [1.89, 5.46, 15.07], [3.79, 4.37, 16.79], [1.89, 5.46, 17.34], [1.89, 3.28, 18.39], [1.89, 5.45, 19.76], [-0.01, 6.55, 20.82], [3.79, 4.35, 21.38], [3.79, 6.54, 22.99], [3.79, 4.39, 23.63], [1.92, 5.57, 24.68], [1.9, 7.65, 7.17], [0.0, 8.74, 8.24], [0.0, 6.56, 8.81], [0.0, 8.74, 10.49], [3.79, 0.0, 11.05], [1.89, 7.65, 12.11], [1.89, 9.84, 13.47], [1.89, 7.65, 14.52], [0.0, 8.74, 15.07], [1.89, 7.65, 16.79], [0.0, 8.74, 17.34], [0.0, 6.56, 18.39], [-0.01, 8.75, 19.76], [-1.89, 9.84, 20.82], [1.89, 7.65, 21.32], [7.56, 0.01, 22.99], [1.91, 7.66, 23.54], [0.1, 8.72, 24.68], [9.47, 1.1, 7.17], [7.57, 2.19, 8.24], [7.57, 0.0, 8.81], [7.57, 2.19, 10.49], [5.68, 3.28, 11.05], [9.47, 1.09, 12.11], [9.47, 3.28, 13.47], [9.47, 1.09, 14.52], [7.57, 2.19, 15.07], [9.47, 1.09, 16.79], [7.57, 2.19, 17.34], [7.57, 0.0, 18.39], [7.56, 2.2, 19.76], [5.68, 3.28, 20.82], [9.47, 1.1, 21.33], [-1.89, 3.29, 23.07], [9.46, 1.07, 23.55], [7.64, 2.11, 24.68], [7.57, 4.38, 7.17], [5.68, 5.46, 8.24], [5.68, 3.28, 8.81], [5.68, 5.47, 10.49], [3.79, 6.56, 11.05], [7.57, 4.37, 12.11], [7.57, 6.56, 13.47], [7.57, 4.37, 14.52], [5.68, 5.46, 15.07], [7.57, 4.37, 16.79], [5.68, 5.46, 17.34], [5.68, 3.28, 18.39], [5.68, 5.45, 19.76], [3.79, 6.54, 20.77], [7.57, 4.37, 21.39], [7.59, 6.55, 23.07], [7.57, 4.37, 23.67], [5.65, 5.56, 24.68], [5.68, 7.65, 7.17], [3.79, 8.74, 8.24], [3.79, 6.56, 8.81], [3.79, 8.74, 10.49], [7.57, 0.0, 11.05], [5.68, 7.65, 12.11], [5.68, 9.84, 13.47], [5.68, 7.65, 14.52], [3.79, 8.74, 15.07], [5.68, 7.65, 16.79], [3.79, 8.74, 17.34], [3.79, 6.56, 18.39], [3.79, 8.75, 19.75], [7.56, 0.01, 20.77], [5.69, 7.65, 21.33], [0.01, 0.01, 23.0], [5.66, 7.66, 23.55], [3.78, 8.74, 24.52], [3.83, 2.22, 46.25], [3.83, 5.5, 45.22], [0.99, 3.86, 44.16], [3.84, 5.5, 41.9], [1.0, 3.86, 40.88], [3.84, 2.22, 39.86], [1.0, 3.86, 37.59], [3.84, 2.22, 36.57], [3.84, 5.5, 35.55], [3.84, 2.22, 33.29], [3.84, 5.5, 32.27], [0.99, 3.86, 31.28], [3.84, 5.56, 28.98], [0.97, 3.87, 28.0], [3.83, 2.22, 27.44], [6.67, 7.14, 46.25], [0.99, 0.58, 45.22], [3.83, 8.78, 44.16], [1.0, 0.58, 41.9], [3.84, 8.78, 40.88], [6.68, 7.14, 39.86], [3.84, 8.78, 37.59], [6.68, 7.14, 36.57], [1.0, 0.58, 35.55], [6.68, 7.14, 33.29], [1.0, 0.58, 32.27], [3.84, 8.78, 31.32], [0.94, 0.55, 28.98], [3.84, 8.78, 28.06], [6.72, 7.11, 27.11], [9.51, 2.22, 46.25], [-1.85, 5.5, 45.22], [6.67, 3.86, 44.16], [-1.84, 5.5, 41.9], [6.68, 3.86, 40.88], [9.52, 2.22, 39.86], [6.68, 3.86, 37.59], [9.52, 2.22, 36.57], [-1.84, 5.5, 35.55], [9.52, 2.22, 33.29], [-1.84, 5.5, 32.27], [6.68, 3.87, 31.28], [-1.85, 5.5, 28.99], [6.7, 3.88, 28.0], [9.51, 2.27, 27.1], [0.99, 7.14, 46.25], [6.67, 0.58, 45.22], [-1.85, 8.78, 44.16], [6.68, 0.58, 41.9], [-1.84, 8.78, 40.88], [1.0, 7.14, 39.86], [-1.84, 8.78, 37.59], [1.0, 7.14, 36.57], [6.68, 0.58, 35.55], [1.0, 7.14, 33.29], [6.68, 0.58, 32.27], [-1.84, 8.77, 31.28], [6.73, 0.55, 28.98], [-1.85, 8.75, 28.0], [0.95, 7.11, 27.11]], "largest_force_eV_per_A": 0.048}, "run_times": ["structure search with the learned potential PET-MAD and D3 (222 atoms): 318 s on 16 vCPUs (AMD EPYC).", "r²SCAN+rVV10 potentials and edges of a bulk crystal in our DFT code, 2 runs (3 to 6 atoms): 4 to 11 s each on 16 vCPUs (AMD EPYC).", "HSE06 band edges of a bulk crystal in our DFT code, 2 runs (3 to 6 atoms): 5 to 9 s each on 16 vCPUs (AMD EPYC).", "r²SCAN+rVV10 relaxation of a slab in our DFT code, 3 runs (60 to 222 atoms): 58 to 2,548 s each on 16 vCPUs (Intel Xeon).", "r²SCAN+rVV10 single point of a slab in our DFT code, 3 runs (60 to 222 atoms): 58 to 398 s each on 16 vCPUs (Intel Xeon)."]}